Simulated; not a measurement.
{"reaction": "PtF6 + N2H4 → Pt(NH2NH)F5 + HF", "what": "Protolysis in the gas: the NH2NH of N2H4 takes the place of F on Pt, and that leaves with its H.", "about": "One reaction of two uncharged molecules in the gas. The first is a precursor for atomic layer or chemical vapour deposition, a fragment of one or the product of its earlier exchanges, and the other a co-reactant, etchant, by-product or radical that it may meet. Such reactions run where doses overlap, and are only analogues of those on a surface. The reaction was listed by rule, so the same pair may react faster in another way, and its molecules may never have been made. Each is taken as a monomer, though some, such as BH3 and many of Al's, dimerise. Formulas show which atoms are joined, and no multiple bonds.", "method": {"program": "PySCF 2.15.1, in Gaussian basis sets with density fitting. Elements beyond Kr have scalar-relativistic core potentials, and lighter ones no relativity.", "search": "The learned potential OrbMol-v2 searched each molecule's shapes, conformers and spins. It sought the path from random guesses with the bonds half made, and by drawing the free molecules together, and followed each saddle down on both sides. Isomers of one complex are taken to interconvert freely.", "structures": "The lowest few forms of each molecule and the lowest path's saddles were relaxed in ωB97X-D3(BJ), in def2-TZVP with def2-SVP on C and H. So were that path's intermediates, and the reactants' complex and the deepest one where the potential binds them by over 34 kJ/mol, in one whole spin. That functional also gave the harmonic vibrations (by finite differences), the dipoles, the Mayer bond orders and the Hirshfeld charges, whose free atoms are spherical, spin-restricted Hartree–Fock ones.", "energies": "Single points on those structures in def2-TZVPD, with no counterpoise correction. ωB97M-V is the main method, and each molecule has the spin that is lowest in it. Open shells are unrestricted, and so is a singlet saddle, pair's complex or molecule with a partly filled d shell, where ωB97X-D3(BJ) finds that lower. Those states were tested for stability only in that functional, from which the others start. The d⁰ molecules of Cr, Ru and Os were tested too, unless a doubt says otherwise, but are taken as open shells only where all four functionals prefer that by 8 kJ/mol or more, since exact exchange favours it. Other singlet molecules are restricted and untested. r²SCAN has no exact exchange, and usually puts barriers too low. Spin–orbit coupling is left out, but for the levels of free O, OH and halogen atoms, which are from separate first-order PBE0 runs in our DFT code.", "CCSD(T)": "On restricted Hartree–Fock orbitals with a frozen core, in def2-TZVPP, plus MP2's change on going to def2-QZVPP. It isn't extrapolated to a complete basis. Transition metals' outer s and p shells, and the d shells of Ga to Br and In to I, are correlated in these valence bases with no counterpoise correction, which overbinds their saddles and complexes (by up to 26 kJ/mol, or 39%, in a few tests in MP2).", "thermal_terms": "Ideal gases at 1 bar, of rigid rotors with unscaled harmonic vibrations, each in one conformer. The entropy of modes under about 100 cm⁻¹ is damped by Grimme's formula. All the methods share these terms.", "rates": "Transition-state theory from the free reactants over each saddle, with Eckart's tunnelling. That is in series with their meeting, as hard spheres 5 Å across, and with the products' parting, by detailed balance with such a meeting (or for a single product, with its falling apart at kT/h). They're forward rates, in the limit of high pressure, with any complex in a steady state. An error of 10 kJ/mol changes one eightfold at 300 °C. The shared entropies' error can be tenfold too, and isn't in the spread."}, "known_errors": ["Against measurements on small molecules, ωB97M-V missed three of our five marks. Its reaction enthalpies are off by 7 kJ/mol on average (8%) in 27 cases with no transition metal, which passed, and by 20 (24%) in 14 with one, which missed. Its 16 rates of abstraction are off threefold on average, which passed. Its 12 other rates are off twentyfold, and their changes between like cases by 106%, which missed. The worst are its only two of transition metals: Ti(NMe2)4 with NH3 is ten million times too slow, for no known reason, and Fe(CO)4 with H2, which changes spin, 20,000 times too fast. Its 20 activation energies are off by 7 kJ/mol (42%), which missed. In that order CCSD(T), which lacks that Ti case, is off by 6%, 16%, elevenfold, eightfold and 21%. Four more cases have no calculated rate. Nearly all the rates are of silanes and germanes, and none is of Mo, W, Ru, Rh or Ir, nor of an exchange between centres, a silylation, an addition to an oxo or a transfer of O.", "In 47 random cases with a rate, most of them small, a separate search from other random starts gave one over ten times higher in 1 (2%), by 300,000 times, and over ten times lower in 2.", "DFT refines only the potential's lowest saddle for a stage, unless that fails. "], "molecules": {"PtF6": {"spin": "triplet", "other_spins_over_it_kJ_mol": {"singlet, as one determinant that mixes spins (⟨S²⟩ is 1.00 in ωB97M-V), so the pure spin's gap can be twice this": {"ωB97M-V": 18.5, "PW6B95-D3(BJ)": 15.6, "PBE0-D3(BJ)": 16.4, "r²SCAN-D4": 15.9}}, "reacting_bonds": ["Pt–F 1.82 Å, order 0.93"], "charges_e": ["Pt +1.05"], "dipole_D": 0.0, "symmetry_number": 24}, "N2H4": {"spin": "singlet", "reacting_bonds": ["H–N 1.02 Å, order 0.99"], "dipole_D": 2.04, "symmetry_number": 2}, "Pt(NH2NH)F5": {"spin": "triplet", "reacting_bonds": ["Pt–N 2.01 Å, order 0.66; summed over that group's 2 donor atoms, 0.68"], "charges_e": ["Pt +0.88"], "dipole_D": 9.65, "symmetry_number": 1}, "HF": {"spin": "singlet", "reacting_bonds": ["H–F 0.93 Å, order 0.97"], "dipole_D": 1.9, "symmetry_number": 1}}, "reaction_enthalpy_at_298_K_kJ_mol": {"ωB97M-V": -349.9, "PW6B95-D3(BJ)": -331.1, "PBE0-D3(BJ)": -325.1, "r²SCAN-D4": -275.1, "CCSD(T)": -345.3, "range": "74.8 kJ/mol, 23% of their mean size", "signs": "agree"}, "of_which_zero_point_kJ_mol": -11.0, "reaction_entropy_at_298_K_J_mol_K": 16.0, "ωB97M-V_reaction_free_energy_at_1_bar_kJ_mol": {"100 °C": -355.7, "200 °C": -357.3, "300 °C": -359.3, "400 °C": -361.3}, "paths": [{"whole_spin": "triplet", "tries": 224, "path": "The lowest found. A lower one may exist.", "stages": [{"saddle_between": "the reactants' complex and the products' complex, by descents in DFT", "imaginary_mode_cm-1": "232i", "enthalpy_over_the_free_reactants_at_298_K_kJ_mol": {"ωB97M-V": -201.2, "PW6B95-D3(BJ)": -191.2, "PBE0-D3(BJ)": -180.1, "r²SCAN-D4": -151.9, "range": "49.3 kJ/mol, 27% of their mean size", "signs": "agree"}, "of_which_zero_point_kJ_mol": -3.6, "entropy_at_298_K_J_mol_K": -125.3, "parting": ["Pt–F 2.57 Å, order 0.18", "H–N 1.58 Å, order 0.12"], "forming": ["Pt–N 2.73 Å, order 0.24; summed over that group's 2 donor atoms, 0.27", "H–F 0.97 Å, order 0.83"], "charge_on_the_first_reactants_atoms_e": -0.44, "spin_on_them": 1.16, "structure_Å": "Pt 0.00 0.00 0.00; F 1.87 0.05 0.18; F -0.11 1.51 1.06; F -0.68 -0.63 2.40; F -1.84 -0.13 -0.18; F 0.09 1.11 -1.50; F 0.18 -1.48 -1.16; N 1.92 -2.55 1.04; H 2.24 -3.04 0.21; H 2.53 -1.84 1.42; N 0.64 -2.36 1.23; H -0.15 -1.42 2.23; H 0.11 -2.99 0.63"}], "lowest_complexes_found": [{"what": "the products' complex", "enthalpy_over_the_free_reactants_at_298_K_kJ_mol": {"ωB97M-V": -391.3, "PW6B95-D3(BJ)": -370.0, "PBE0-D3(BJ)": -367.4, "r²SCAN-D4": -319.2, "range": "72.1 kJ/mol, 20% of their mean size", "signs": "agree"}, "entropy_at_298_K_J_mol_K": -117.6, "parting": ["Pt–F 3.63 Å, order 0.00", "H–N 2.74 Å, order 0.00"], "forming": ["Pt–N 2.01 Å, order 0.68; summed over that group's 2 donor atoms, 0.71", "H–F 0.95 Å, order 0.89"], "charge_on_the_first_reactants_atoms_e": -0.49, "spin_on_them": 1.03}, {"what": "the reactants' complex", "enthalpy_over_the_free_reactants_at_298_K_kJ_mol": {"ωB97M-V": -352.7, "PW6B95-D3(BJ)": -330.4, "PBE0-D3(BJ)": -323.8, "r²SCAN-D4": -280.5, "range": "72.2 kJ/mol, 22% of their mean size", "signs": "agree"}, "entropy_at_298_K_J_mol_K": -125.0, "parting": ["Pt–F 1.97 Å, order 0.56", "H–N 1.05 Å, order 0.84"], "forming": ["Pt–N 3.66 Å, order 0.00", "H–F 1.54 Å, order 0.15"], "charge_on_the_first_reactants_atoms_e": -0.62, "spin_on_them": 1.0}]}], "rates": {"°C": [100, 200, 300, 400], "log10_rate_constant_cm3_per_molecule_and_s": {"ωB97M-V": [-9.4, -9.3, -9.3, -9.3], "PW6B95-D3(BJ)": [-9.4, -9.3, -9.3, -9.3], "PBE0-D3(BJ)": [-9.4, -9.3, -9.3, -9.3], "r²SCAN-D4": [-9.4, -9.3, -9.3, -9.3], "range": [0.0, 0.0, 0.0, 0.0]}, "ωB97M-V_log10_chance_per_collision": [0.0, 0.0, 0.0, 0.0], "ωB97M-V_limited_at_300_°C_by": "the reactants' meeting, so this is only a ceiling, and the need to line up can make the real rate far lower", "ωB97M-V_tunnelling_factor_at_the_highest_saddle": [1.0, 1.0, 1.0, 1.0]}, "doubts": ["An open 5d shell has strong spin–orbit coupling, which is left out, and can move these energies by tens of kJ/mol.", "Some of these results are doubtful; see the notes after them."], "notes_on_the_results": {"doubts": ["In ωB97X-D3(BJ) Pt(NH2NH)F5 has a singlet form at least 131 kJ/mol lower, in which one N–H bond has parted, so it may not last.", "Its highest saddle lies below the free reactants in electronic energy, where transition-state theory overstates the rate. No barrier was sought on the way into the complex before it."]}, "run_times": ["search over shapes, conformers and spins, with the learned potential OrbMol-v2, 4 runs (2 to 11 atoms): 12 to 111 s each on 4 vCPUs (AMD EPYC, Intel Xeon).", "ωB97X-D3(BJ) relaxations and vibrations, and single points in four functionals, in PySCF (7 atoms): 4,288 s on 16 vCPUs (AMD EPYC).", "ωB97X-D3(BJ) relaxations and vibrations, and single points in four functionals, in PySCF, 2 runs (2 to 6 atoms): 10 to 35 s each on 4 vCPUs (AMD EPYC).", "ωB97X-D3(BJ) relaxations and vibrations, and single points in four functionals, in PySCF (11 atoms): 2,793 s on 8 vCPUs (AMD EPYC).", "search for a reaction's path, with the learned potential OrbMol-v2, 2 runs (13 atoms): 392 to 607 s each on 16 vCPUs (AMD EPYC, Intel Xeon).", "ωB97X-D3(BJ) saddle search and vibrations, and single points in four functionals, in PySCF (13 atoms): 2,989 s on 16 vCPUs (AMD EPYC).", "ωB97X-D3(BJ) relaxation of a complex, its vibrations, and single points in four functionals, in PySCF, 2 runs (13 atoms): 1,703 to 2,030 s each on 16 vCPUs (AMD EPYC).", "CCSD(T) in a triple-zeta basis, and MP2 in that and a quadruple-zeta one, in PySCF (7 atoms): 3,444 s on 16 vCPUs (AMD EPYC).", "CCSD(T) in a triple-zeta basis, and MP2 in that and a quadruple-zeta one, in PySCF, 2 runs (2 to 6 atoms): 4 to 22 s each on 4 vCPUs (AMD EPYC).", "CCSD(T) in a triple-zeta basis, and MP2 in that and a quadruple-zeta one, in PySCF (11 atoms): 10,307 s on 32 vCPUs (AMD EPYC)."]}